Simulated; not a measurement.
{"material": "Pna2₁ MgSiN₂(120) on R3m Ga₃PO₇(11-20)", "family": "junctions of semiconductors and insulators", "design": {"substrate": "Ga3PO7", "film": "MgSiN2", "fit": 1}, "method": "One abrupt interface between two stoichiometric slabs in vacuum, at 0 K, with the film strained to the substrate. Indices are on the axes of each space group's standard setting. Each crystal was relaxed beforehand in r²SCAN+rVV10 in VASP. The learned potential PET-MAD ranked its faces and endings, and with D3 chose the arrangement, and but for magnetic metals and some other magnets set the film's thinning and inner displacements and each slab's far face, which DFT holds as they are. r²SCAN+rVV10 in our DFT code (PAW, 480 eV, dipole correction) relaxed up to 6 Å on each side of the interface, and the same atoms of each slab alone, for up to three pairs of endings. The values are those of the pair with the highest work of separation less the cost of its two cuts, which is the potential's less what the bare slabs gain in DFT. That pair's bare substrate is then looked up in a table, made once beforehand, of the slabs that this library's calculations relaxed for the same cut of that face. The lowest in the same cell and on the same k-mesh is taken, unless one on another mesh, or in a smaller cell that tiles this one, is clearly lower. Any with more paired anions is passed over. The table's slab is run as it stands, in this cell and on this k-mesh, and here it's 0.24 J/m² lower than the search's own. So the work of separation, the substrate's bare levels and the dipole are that slab's. The bare film is the search's own, and may not be its lowest. The field that carries the joined cell's band edges to the interface is still fitted with the search's own slab. Band edges are those of the unstrained bulk crystals in HSE06, plus any spin–orbit shift, lined up by the atoms' potentials in each slab's middle, and followed to the interface along any field there. The spin–orbit shifts of Ga₃PO₇ are from r²SCAN in VASP.", "check_against_measurements": {"summary": "The valence offsets were compared with published measurements on 103 pairs, whatever face was measured, and the conduction offsets on 40, many of them derived from measured gaps. They were 0.91 and 0.93 eV off (root mean square). Half of the valence offsets were within 0.38 eV, but 19 missed by over 1 eV, and the worst by 3.9 eV. Sorted afterwards, those with a face that is said to be made neutral by a partly filled plane, or with a warning of a field, did no better than predicting no change, and those with a gap of over 6 eV were about 1.2 eV off. The work and the dipole are unchecked. About a fifth of the library was added after this comparison: most of its magnets, ordered alloys and semimetals, every crystal of over 24 atoms, and those with Pr, Nd or a noble gas.", "properties": {"valence offset": {"bar": "missed, with a mean error in a change of 0.92 eV, against a bar of 0.35 and 1.76 for predicting no change", "least_change_taken_as_resolved": "0.95 eV"}, "conduction offset": {"bar": "missed, with a mean error in a change of 0.70 eV, against a bar of 0.35 and 1.42 for predicting no change", "least_change_taken_as_resolved": "0.95 eV"}}}, "warnings": ["Nothing tests how far the two crystals would react in time, or whether this interface could be grown. Other faces, endings or oxygen contents can give very different values."], "caution": "Some of these results are doubtful; see the notes after them.", "substrate": {"formula": "Ga3PO7", "space_group": "R3m", "lattice_lengths_A": [7.89, 7.89, 6.735], "face": "(11-20)", "cells_in_the_ending": 1, "outer_planes_before_relaxing": "Ga, O₂ at 1.0 Å, GaPO₃ at 2.4 Å", "on_the_relaxed_bare_face": "each element's outermost atom lies at a depth of 0.0 Å for O, 0.4 Å for Ga and 1.7 Å for P", "hse06_gap_eV": 5.47, "r2scan_rvv10_gap_without_spin_orbit_coupling_eV": 4.2, "spin_orbit_coupling_included": true, "bare_ionisation_energy_eV": 8.57, "bare_electron_affinity_eV": 3.1}, "film": {"formula": "MgSiN2", "space_group": "Pna2_1", "lattice_lengths_A": [5.261, 6.445, 4.974], "face": "(120)", "cells_in_the_ending": 1, "outer_planes_before_relaxing": "Mg₂Si₂N₂, N₂ at 0.4 Å, Mg₂Si₂N₂ at 1.1 Å, N₂ at 1.3 Å", "on_the_relaxed_bare_face": "each element's outermost atom lies at a depth of 0.0 Å for N, 0.3 Å for Mg and 0.6 Å for Si", "note": "The lattice lengths are the unstrained crystal's, and the bare levels the strained film's.", "hse06_gap_eV": 5.59, "r2scan_rvv10_gap_without_spin_orbit_coupling_eV": 4.77, "spin_orbit_coupling_included": false, "bare_ionisation_energy_eV": 6.56, "bare_electron_affinity_eV": 0.97}, "fit": "1 cell of MgSiN₂(120) on 2 of Ga₃PO₇(11-20), with [001] along [1-10-1], in 61.4 Å² and 222 atoms; the film is strained by +4.2% and −4.0% in the plane and +0.1% along its normal", "values": {"valence_offset_eV": 1.5, "conduction_offset_eV": 1.62, "work_of_separation_J_per_m2": 2.61, "shortest_distance_across_A": 1.7, "interface_dipole_eV": -0.51, "alignment": "staggered (type II), with the lower conduction edge in Ga₃PO₇ and the higher valence edge in MgSiN₂"}, "standard_errors": {}, "definitions": {"valence_offset_eV": "The film's valence edge less the substrate's.", "conduction_offset_eV": "The film's conduction edge less the substrate's.", "work_of_separation_J_per_m2": "The energy to part the interface into two relaxed slabs, with the film still strained.", "shortest_distance_across_A": "The shortest distance between an atom of the substrate and one of the film.", "interface_dipole_eV": "How far joining raises the film's levels against the substrate's, from where a common vacuum level puts them."}, "search": ["the learned potential PET-MAD, with D3's dispersion, relaxed 32 placings of 2 pairs of endings, and has a work of separation of 2.87 J/m² for this one, against its own bare slabs", "Ga₃PO₇ ends, before relaxing and in one cell of its face, in Ga, O₂ at 1.0 Å, GaPO₃ at 2.4 Å", "MgSiN₂ ends, before relaxing and in one cell of its face, in Mg₂Si₂N₂, N₂ at 0.4 Å, Mg₂Si₂N₂ at 1.1 Å, N₂ at 1.3 Å"], "other_endings": ["with Ga₃PO₇ ending in GaO₂, GaPO₃ at 1.5 Å, GaO₂ at 3.0 Å, the search's own cells rank 0.21 J/m² behind in the same DFT, and that pair was taken no further"], "bonding": "shortest distance across 1.70 Å (Si–O, the film's atom first); contacts within 1.17 times their covalent radii and 0.7 Å of both atoms' shortest: Si–O 1.6 per nm² at 1.70 Å, N–Ga 3.3 per nm² at 1.83–1.84 Å, Mg–O 3.3 per nm² at 1.98–2.00 Å", "structure": {"cell_A": [[5.078, 0.0, 0.0], [0.876, 12.082, 0.0], [0.0, 0.0, 51.84]], "symbols": "Ga O O Ga P O O O O O Ga Ga O O Ga P O O O O O Ga Ga O O Ga P O O O O O Ga Ga O O Ga P O O O O O Ga Ga O O Ga P O O O O O Ga Ga O O Ga P O O O O O Ga Ga O O Ga P O O O O O Ga Ga O O Ga P O O O O O Ga Ga O O Ga P O O O O O Ga Ga O O Ga P O O O O O Ga N N Si Si Mg Mg N N N N Mg Mg Si Si N N N N Si Si Mg Mg N N N N Mg Mg Si Si N N N N Si Si Mg Mg N N N N Mg Mg Si Si N N N N Si Si Mg Mg N N N N Mg Mg Si Si N N N N Si Si Mg Mg N N N N Mg Mg Si Si N N N N Si Si Mg Mg N N N N Mg Mg Si Si N N N N Si Si Mg Mg N N N N Mg Mg Si Si N N", "substrate_atoms": 110, "positions_from_the_learned_potential_A": [[3.35, 3.6, 7.14], [3.94, 5.16, 6.74], [1.84, 2.68, 7.08], [4.66, 5.54, 8.43], [1.05, 2.51, 8.43], [0.62, 1.08, 8.56], [3.32, 0.13, 8.46], [4.8, 3.3, 8.33], [1.91, 2.98, 9.57], [3.54, 5.05, 9.92], [4.3, 0.36, 9.95], [3.25, 3.47, 10.86], [4.46, 2.02, 10.88], [1.05, 5.53, 11.15], [0.55, 2.24, 12.38], [5.25, 5.5, 12.38], [4.55, 4.09, 12.38], [2.17, 3.16, 12.38], [1.14, 0.46, 12.38], [1.0, 5.54, 13.64], [4.49, 2.01, 13.88], [3.23, 3.42, 13.92], [4.28, 0.4, 14.79], [3.44, 5.03, 14.83], [2.05, 2.52, 15.06], [4.57, 5.26, 16.33], [1.22, 2.48, 16.33], [0.53, 1.07, 16.33], [3.22, 0.14, 16.33], [5.17, 3.49, 16.33], [2.05, 2.52, 17.59], [3.44, 5.03, 17.82], [4.28, 0.4, 17.86], [3.23, 3.42, 18.73], [4.49, 2.01, 18.77], [1.0, 5.54, 19.01], [0.55, 2.24, 20.27], [5.25, 5.5, 20.27], [4.55, 4.09, 20.27], [2.17, 3.16, 20.27], [1.14, 0.46, 20.27], [1.03, 5.47, 21.51], [4.52, 2.07, 21.79], [3.29, 3.59, 21.76], [4.42, 0.39, 22.59], [3.48, 5.23, 22.68], [2.29, 2.84, 23.15], [4.41, 5.63, 24.27], [1.37, 2.36, 24.22], [0.87, 0.95, 23.86], [4.39, 12.07, 24.24], [5.2, 3.21, 24.4], [2.15, 2.25, 25.56], [3.28, 4.75, 25.45], [3.94, 3.12, 25.76], [1.25, 9.65, 7.14], [1.84, 11.2, 6.74], [4.81, 8.72, 7.08], [2.56, 11.58, 8.43], [4.03, 8.55, 8.43], [3.6, 7.12, 8.56], [1.21, 6.17, 8.46], [2.7, 9.34, 8.33], [4.89, 9.02, 9.57], [1.44, 11.09, 9.92], [2.2, 6.4, 9.95], [1.15, 9.51, 10.86], [2.36, 8.06, 10.88], [4.02, 11.57, 11.15], [3.52, 8.28, 12.38], [3.15, 11.54, 12.38], [2.45, 10.13, 12.38], [5.14, 9.2, 12.38], [4.12, 6.51, 12.38], [3.98, 11.58, 13.64], [2.39, 8.05, 13.88], [1.13, 9.46, 13.92], [2.18, 6.44, 14.79], [1.34, 11.07, 14.83], [5.03, 8.56, 15.06], [2.47, 11.3, 16.33], [4.2, 8.52, 16.33], [3.5, 7.11, 16.33], [1.12, 6.18, 16.33], [3.07, 9.53, 16.33], [5.03, 8.56, 17.59], [1.34, 11.07, 17.82], [2.18, 6.44, 17.86], [1.13, 9.46, 18.73], [2.39, 8.05, 18.77], [3.98, 11.58, 19.01], [3.52, 8.28, 20.27], [3.15, 11.54, 20.27], [2.45, 10.13, 20.27], [5.14, 9.2, 20.27], [4.12, 6.51, 20.27], [3.94, 11.63, 21.59], [2.37, 7.99, 21.78], [1.12, 9.35, 21.81], [2.0, 6.41, 22.77], [1.32, 10.95, 22.71], [4.94, 8.39, 22.83], [2.68, 11.35, 23.97], [4.28, 8.63, 24.19], [3.65, 7.32, 24.67], [1.06, 6.09, 24.27], [3.07, 9.57, 24.09], [5.31, 9.26, 25.15], [1.98, 11.43, 25.9], [5.22, 11.06, 25.6], [1.75, 6.01, 45.1], [1.76, 2.74, 44.94], [5.41, 9.02, 44.49], [5.32, 6.03, 44.56], [5.5, 11.99, 44.78], [4.88, 2.95, 44.78], [1.93, 9.23, 44.72], [2.43, 12.01, 44.61], [4.67, 7.56, 44.13], [4.52, 10.33, 44.02], [2.38, 4.41, 44.1], [2.63, 7.44, 44.06], [2.11, 1.45, 43.96], [2.77, 10.53, 43.91], [4.44, 4.76, 43.85], [3.9, 1.43, 43.69], [1.36, 1.57, 42.34], [2.33, 10.41, 42.21], [4.93, 4.6, 42.12], [4.72, 1.59, 42.16], [5.09, 7.52, 42.01], [5.31, 10.62, 42.04], [1.58, 4.82, 42.06], [2.12, 7.59, 41.92], [4.33, 3.13, 41.44], [4.18, 5.87, 41.23], [2.0, 0.06, 41.19], [2.21, 3.06, 41.21], [2.68, 9.07, 41.17], [2.44, 6.05, 41.17], [4.12, 0.31, 41.09], [4.42, 9.09, 40.93], [1.89, 9.27, 39.63], [1.97, 6.0, 39.48], [4.58, 0.21, 39.4], [5.23, 9.27, 39.41], [4.73, 3.15, 39.38], [4.95, 6.19, 39.36], [1.25, 0.42, 39.3], [1.76, 3.19, 39.15], [4.87, 10.81, 38.68], [3.86, 1.48, 38.5], [2.53, 7.73, 38.45], [2.76, 10.76, 38.44], [2.35, 4.67, 38.42], [2.12, 1.66, 38.41], [4.67, 7.99, 38.34], [4.09, 4.69, 38.18], [1.57, 4.88, 36.88], [1.65, 1.61, 36.72], [5.14, 7.9, 36.65], [4.91, 4.88, 36.66], [5.29, 10.84, 36.63], [4.63, 1.79, 36.61], [1.81, 8.11, 36.55], [2.32, 10.88, 36.4], [4.55, 6.42, 35.93], [4.41, 9.17, 35.75], [2.22, 3.34, 35.7], [2.44, 6.36, 35.68], [2.03, 0.28, 35.67], [2.68, 9.35, 35.66], [4.35, 3.59, 35.59], [3.77, 0.3, 35.43], [1.25, 0.49, 34.13], [2.21, 9.3, 33.97], [4.82, 3.51, 33.9], [4.59, 0.48, 33.9], [4.97, 6.44, 33.88], [5.19, 9.48, 33.86], [1.49, 3.72, 33.8], [2.0, 6.49, 33.65], [4.24, 2.03, 33.18], [4.09, 4.78, 33.0], [2.77, 11.02, 32.94], [2.12, 1.97, 32.93], [2.59, 7.97, 32.92], [2.36, 4.96, 32.91], [4.91, 11.28, 32.84], [4.33, 7.98, 32.68], [1.81, 8.17, 31.37], [1.88, 4.9, 31.23], [5.33, 11.19, 31.14], [5.14, 8.16, 31.16], [4.64, 2.01, 31.14], [4.87, 5.06, 31.11], [2.0, 11.41, 31.06], [1.65, 2.09, 30.89], [4.76, 9.7, 30.43], [3.71, 0.36, 30.24], [2.46, 6.57, 30.17], [2.65, 9.68, 30.23], [2.27, 3.57, 30.16], [1.98, 0.55, 30.15], [4.62, 6.87, 30.15], [4.01, 3.54, 30.01], [1.49, 3.8, 28.61], [1.44, 0.47, 28.48], [4.97, 6.75, 28.42], [4.8, 3.79, 28.48], [5.11, 9.73, 28.35], [4.44, 0.68, 28.32], [1.64, 6.96, 28.2], [2.08, 9.79, 28.12], [4.38, 5.3, 27.87], [4.21, 8.07, 27.67], [1.96, 2.18, 27.52], [2.45, 5.31, 27.16], [2.73, 11.26, 27.41], [2.6, 8.24, 27.77], [4.26, 2.49, 27.44], [4.41, 11.28, 27.24]], "relaxed_positions_A": [[3.35, 3.6, 7.14], [3.94, 5.16, 6.74], [1.84, 2.68, 7.08], [4.66, 5.54, 8.43], [1.05, 2.51, 8.43], [0.62, 1.08, 8.56], [3.32, 0.13, 8.46], [4.8, 3.3, 8.33], [1.91, 2.98, 9.57], [3.54, 5.05, 9.92], [4.3, 0.36, 9.95], [3.25, 3.47, 10.86], [4.46, 2.02, 10.88], [1.05, 5.53, 11.15], [0.55, 2.24, 12.38], [5.25, 5.5, 12.38], [4.55, 4.09, 12.38], [2.17, 3.16, 12.38], [1.14, 0.46, 12.38], [1.0, 5.54, 13.64], [4.49, 2.01, 13.88], [3.23, 3.42, 13.92], [4.28, 0.4, 14.79], [3.44, 5.03, 14.83], [2.05, 2.52, 15.06], [4.57, 5.26, 16.33], [1.22, 2.48, 16.33], [0.53, 1.07, 16.33], [3.22, 0.14, 16.33], [5.17, 3.49, 16.33], [2.05, 2.52, 17.59], [3.44, 5.03, 17.82], [4.28, 0.4, 17.86], [3.23, 3.42, 18.73], [4.49, 2.01, 18.77], [1.0, 5.54, 19.01], [0.55, 2.24, 20.27], [5.25, 5.5, 20.27], [4.55, 4.09, 20.27], [2.17, 3.16, 20.27], [1.14, 0.46, 20.27], [1.03, 5.48, 21.51], [4.51, 2.06, 21.78], [3.28, 3.58, 21.77], [4.41, 0.39, 22.61], [3.48, 5.21, 22.67], [2.26, 2.83, 23.13], [4.4, 5.61, 24.27], [1.36, 2.37, 24.21], [0.85, 0.96, 23.87], [4.37, 12.06, 24.24], [5.18, 3.23, 24.39], [2.14, 2.25, 25.55], [3.26, 4.75, 25.44], [3.93, 3.12, 25.76], [1.25, 9.65, 7.14], [1.84, 11.2, 6.74], [4.81, 8.72, 7.08], [2.56, 11.58, 8.43], [4.03, 8.55, 8.43], [3.6, 7.12, 8.56], [1.21, 6.17, 8.46], [2.7, 9.34, 8.33], [4.89, 9.02, 9.57], [1.44, 11.09, 9.92], [2.2, 6.4, 9.95], [1.15, 9.51, 10.86], [2.36, 8.06, 10.88], [4.02, 11.57, 11.15], [3.52, 8.28, 12.38], [3.15, 11.54, 12.38], [2.45, 10.13, 12.38], [5.14, 9.2, 12.38], [4.12, 6.51, 12.38], [3.98, 11.58, 13.64], [2.39, 8.05, 13.88], [1.13, 9.46, 13.92], [2.18, 6.44, 14.79], [1.34, 11.07, 14.83], [5.03, 8.56, 15.06], [2.47, 11.3, 16.33], [4.2, 8.52, 16.33], [3.5, 7.11, 16.33], [1.12, 6.18, 16.33], [3.07, 9.53, 16.33], [5.03, 8.56, 17.59], [1.34, 11.07, 17.82], [2.18, 6.44, 17.86], [1.13, 9.46, 18.73], [2.39, 8.05, 18.77], [3.98, 11.58, 19.01], [3.52, 8.28, 20.27], [3.15, 11.54, 20.27], [2.45, 10.13, 20.27], [5.14, 9.2, 20.27], [4.12, 6.51, 20.27], [3.95, 11.64, 21.57], [2.37, 7.98, 21.77], [1.12, 9.35, 21.82], [2.01, 6.42, 22.78], [1.32, 10.96, 22.7], [4.93, 8.39, 22.79], [2.66, 11.35, 23.99], [4.25, 8.62, 24.14], [3.6, 7.3, 24.58], [1.04, 6.09, 24.27], [3.05, 9.57, 24.04], [5.27, 9.23, 25.12], [1.96, 11.4, 25.9], [5.19, 11.03, 25.6], [1.73, 5.99, 45.12], [1.74, 2.72, 44.96], [5.39, 9.0, 44.5], [5.31, 6.01, 44.57], [5.48, 11.97, 44.8], [4.86, 2.93, 44.8], [1.92, 9.21, 44.73], [2.41, 11.99, 44.62], [4.65, 7.54, 44.15], [4.51, 10.31, 44.04], [2.36, 4.39, 44.12], [2.62, 7.42, 44.08], [2.1, 1.43, 43.97], [2.75, 10.51, 43.93], [4.43, 4.74, 43.86], [3.88, 1.41, 43.71], [1.34, 1.55, 42.36], [2.31, 10.39, 42.22], [4.91, 4.58, 42.14], [4.7, 1.56, 42.18], [5.08, 7.49, 42.03], [5.29, 10.6, 42.05], [1.56, 4.8, 42.07], [2.1, 7.57, 41.93], [4.31, 3.11, 41.45], [4.16, 5.85, 41.25], [1.99, 0.04, 41.2], [2.2, 3.04, 41.22], [2.66, 9.05, 41.19], [2.43, 6.02, 41.18], [4.11, 0.29, 41.11], [4.4, 9.07, 40.95], [1.87, 9.25, 39.65], [1.95, 5.98, 39.49], [4.56, 0.19, 39.42], [5.21, 9.25, 39.42], [4.71, 3.12, 39.4], [4.93, 6.17, 39.37], [1.23, 0.4, 39.32], [1.75, 3.17, 39.17], [4.86, 10.79, 38.7], [3.84, 1.46, 38.51], [2.52, 7.71, 38.46], [2.74, 10.74, 38.45], [2.33, 4.65, 38.43], [2.11, 1.64, 38.42], [4.66, 7.96, 38.36], [4.07, 4.67, 38.2], [1.55, 4.86, 36.9], [1.63, 1.59, 36.74], [5.12, 7.88, 36.67], [4.89, 4.85, 36.67], [5.27, 10.81, 36.65], [4.61, 1.77, 36.62], [1.79, 8.09, 36.57], [2.31, 10.86, 36.41], [4.54, 6.4, 35.95], [4.4, 9.15, 35.76], [2.2, 3.31, 35.71], [2.42, 6.34, 35.7], [2.01, 0.26, 35.68], [2.66, 9.33, 35.67], [4.34, 3.57, 35.61], [3.75, 0.27, 35.45], [1.23, 0.47, 34.15], [2.19, 9.28, 33.99], [4.8, 3.49, 33.92], [4.57, 0.46, 33.92], [4.95, 6.42, 33.9], [5.17, 9.46, 33.87], [1.47, 3.7, 33.82], [1.99, 6.47, 33.66], [4.22, 2.0, 33.19], [4.08, 4.76, 33.01], [2.76, 11.0, 32.96], [2.1, 1.95, 32.95], [2.57, 7.95, 32.93], [2.34, 4.93, 32.92], [4.9, 11.26, 32.86], [4.31, 7.96, 32.7], [1.79, 8.14, 31.38], [1.87, 4.88, 31.24], [5.32, 11.18, 31.15], [5.12, 8.14, 31.17], [4.62, 2.0, 31.15], [4.86, 5.05, 31.13], [1.99, 11.39, 31.06], [1.64, 2.07, 30.89], [4.74, 9.68, 30.44], [3.7, 0.35, 30.24], [2.44, 6.55, 30.18], [2.63, 9.66, 30.25], [2.25, 3.56, 30.17], [1.97, 0.53, 30.16], [4.6, 6.85, 30.15], [3.99, 3.53, 30.02], [1.48, 3.79, 28.62], [1.42, 0.46, 28.47], [4.96, 6.73, 28.42], [4.79, 3.79, 28.49], [5.09, 9.71, 28.37], [4.43, 0.67, 28.32], [1.63, 6.94, 28.21], [2.06, 9.78, 28.12], [4.38, 5.28, 27.85], [4.19, 8.06, 27.66], [1.96, 2.17, 27.52], [2.43, 5.29, 27.18], [2.71, 11.24, 27.41], [2.58, 8.23, 27.76], [4.22, 2.48, 27.45], [4.39, 11.26, 27.24]], "largest_force_eV_per_A": 0.037}, "notes_on_the_results": {"warnings": ["Alone, the slab of MgSiN₂ has states deep in its gap, as a face that isn't fully reconstructed does. Its bare levels, the dipole and the work may therefore be far from a real surface's, and so may the line-up where the crystals hardly bond.", "The joined cell has rearranged, moving an atom of Ga in Ga₃PO₇ by 2.1 Å, and another search could end elsewhere.", "Alone, the slab of Ga₃PO₇ has rearranged, moving an atom of Ga by 2.1 Å. Its bare levels are that slab's, and the work is measured against it.", "The method joins the film to the table's slab again only where under 0.5 J/m² of work is left, so this joined cell is the search's own, and may not be the lowest. A lower one would have a higher work, and could have another line-up and dipole.", "The comparison with measurements had each search's own bare slabs and joined cell, so it doesn't test a work that is found this way."]}, "run_times": ["structure search with the learned potential PET-MAD and D3 (222 atoms): 911 s on 16 vCPUs (AMD EPYC).", "r²SCAN+rVV10 potentials and edges of a bulk crystal in our DFT code, 2 runs (11 to 16 atoms): 6 to 20 s each on 16 vCPUs (AMD EPYC).", "HSE06 band edges of a bulk crystal in our DFT code, 2 runs (11 to 16 atoms): 11 to 16 s each on 16 vCPUs (AMD EPYC).", "r²SCAN+rVV10 relaxation of a slab in our DFT code, 5 runs (110 to 222 atoms): 68 to 678 s each on 16 vCPUs (AMD EPYC, Intel Xeon).", "r²SCAN+rVV10 single point of a slab in our DFT code, 5 runs (110 to 222 atoms): 69 to 410 s each on 16 vCPUs (AMD EPYC, Intel Xeon).", "r²SCAN+rVV10 single point of the table's slab in our DFT code (110 atoms): 124 s on 16 vCPUs (Intel Xeon).", "HSE06 band edges of Ga₃PO₇, at listed points and over the zone, in our DFT code (11 atoms): 16 s on 16 vCPUs (AMD EPYC).", "HSE06 band edges of MgSiN₂, at listed points and over the zone, in our DFT code (16 atoms): 18 s on 16 vCPUs (AMD EPYC)."]}